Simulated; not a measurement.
{"formula": "Ca2NiH4", "space_group": "C2/c", "property": "effective masses", "method": {"name": "r²SCAN without spin–orbit coupling or phonons, as the bare bands' conductivity masses, averaged over each edge's carriers at 300 K", "program": "The DFT code and BoltzTraP2 26.3.1"}, "notes": ["A carrier's mass is the harmonic mean over directions.", "The distance to the next band is the least at one k-point, among the states within 0.1 eV of the edge.", "Coordinates of k are in the reciprocal axes of the conventional cell.", "The remaining notes are on the crystal's structure and ground state.", "The gap in r²SCAN is typically 20 to 30% too narrow, by our tests."], "caution": "Some of these results are doubtful; see the notes after them.", "values": {"electron_mass_mₑ": 1.6, "electron_masses_by_direction_mₑ": {"at 26° from the normal to the ab plane": 1.2, "along b": 1.8, "at 6° from [10−1]": 2.3}, "electron_density_of_states_mass_mₑ": 2.8, "effective_density_of_conduction_states_at_300_K_per_cm3": 1.2e+20, "conduction_bottom_at": "Γ", "distance_to_the_next_conduction_band_eV": 0.07, "hole_mass_mₑ": 3.5, "hole_masses_by_direction_mₑ": {"along [10−1]": 1.5, "at 20° from the normal to the ab plane": 10, "along b": 11}, "hole_density_of_states_mass_mₑ": 11, "effective_density_of_valence_states_at_300_K_per_cm3": 9.2e+20, "valence_top_at": "near k = (0.66, 0, −0.31)", "distance_to_the_next_valence_band_eV": 0.0}, "structure": {"cell": {"a": 15.273, "b": 7.025, "c": 7.095, "beta": 111.12}, "sites": [["Ca", "4e", 0, -0.0023, 0.25], ["Ca", "4e", 0, 0.5079, 0.25], ["Ca", "8f", 0.2413, 0.0082, 0.9184], ["Ni", "8f", 0.1165, 0.2315, 0.0857], ["H", "8f", 0.008, 0.2668, 0.025], ["H", "8f", 0.1272, 0.0063, 0.0926], ["H", "8f", 0.1376, 0.2842, 0.8889], ["H", "8f", 0.1864, 0.3189, 0.2896]], "relaxed_in": "r²SCAN", "starting_structure": "a guess, made by putting other elements into another crystal's structure, and relaxing or resizing it with learned potentials"}, "ground_state": {"method": "r²SCAN", "program": "dft", "energy_above_hull_meV_per_atom": 10, "magnetic_order": "none"}, "notes_on_the_results": {"notes": ["HSE06 puts the valence top at zone-boundary point k = (0.5, 0.5, −0.5), so the holes' masses may differ from these."], "on_the_method": {"known_error": "We have no test on bands as narrow as its holes', whose masses depend strongly on the functional, and whose real carriers often hop as small polarons."}}, "run_times": {"this_property": ["r²SCAN single point with band energies, 6 runs (28 atoms, 30 k-points): from 10 s (bands at 50 k-points) to 30 s (bands at 320 k-points) on 16 vCPUs (AMD EPYC), summing to 2.1 min.", "r²SCAN single point with band energies (28 atoms, 30 k-points, bands at 1 k-point): 10 s on 4 vCPUs (Intel Xeon).", "BoltzTraP2, band interpolation and Boltzmann transport (28 atoms, 10 bands, 676 irreducible k-points): 30 s on 4 vCPUs (AMD EPYC).", "Together these used 36 vCPU-minutes."]}}